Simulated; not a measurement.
{"property": "wetting of a surface by a metal: the energies of its first pseudomorphic layers", "metal": "W", "substrate": "Ag(111)", "series": ["Whole layers on Ag(111), by the metal", "Whole layers of W, by the substrate"], "slab": "The slab was cut from the bulk crystal, and its lowest 2 atoms are held. Its cell has 8 atoms.", "method": "Plane-wave PAW DFT, with a dipole correction, a 17×17 k-mesh and 0.15 eV of Gaussian smearing, from which the energies are extrapolated to none. r²SCAN+rVV10 (cutoff 450 eV) chose the structures. PBEsol (420 eV), rev-vdW-DF2 (420 eV) and RPBE (420 eV) relaxed those again wherever they give a value, with no wider search. Each of these has its own lattice constant. In the DFT code each final energy had a search for lower electronic states with collinear spins, which doesn't try every magnetic order. There is no spin–orbit, zero-point or thermal term, and no vibrations were calculated. The free atom is in each method's lowest state, which needn't be the real atom's.", "search": "Each layer has one atom in the face's smallest cell. It was relaxed from each deep hollow of the best stack so far. Each method then relaxed the best again from a shifted start with no symmetry, while the other places may be saddles. The buried layer began as the first, with its atom and the substrate's top one swapped. The face's smallest cell allows nothing with a longer period, such as a slightly denser or looser layer, a dislocation, a ripple, or an alloy or antiferromagnetic order within a layer, any of which could lie lower. The clean face is unreconstructed too, which favours wetting where the real one reconstructs.", "definitions": "A layer's energy is the best stack's with it less the best without it, for each atom, over the unstrained bulk metal. If the first is negative, a whole layer is lower than large islands on this bare surface, so the metal wets it in equilibrium. If it's positive, this pseudomorphic layer alone doesn't wet.", "known_errors": "This method missed our own mark against measurements. In r²SCAN+rVV10 the first layer's sign gave the observed growth in 29 of 35 pairs, and wrongly said 'wets' in 1 and 'does not wet' in 5, while guessing that metals alone are wetted gets 29. Most of the latter misses are cobalt's. Real growth needn't be in equilibrium, and no nitride or carbide was among those pairs. On twelve of their own faces, metals' layers, which should be zero, were within 0.04 eV of it (about 1% of their cohesive energies). The smallest cell can hold a layer that isn't stable. Growing a stack layer by layer can miss a lower one. ", "layers'_energies_over_the_bulk_metal_eV": {"layer 1": {"r²SCAN+rVV10": 2.26, "PBEsol": 2.03, "rev-vdW-DF2": 2.1, "RPBE": 2.33}, "layer 2": {"r²SCAN+rVV10": -0.09, "PBEsol": -0.04, "rev-vdW-DF2": -0.12, "RPBE": -0.31}, "layer 3": {"r²SCAN+rVV10": 0.48, "PBEsol": 0.44, "rev-vdW-DF2": 0.45, "RPBE": 0.56}}, "agreement_on_the_sign": {"layer 1": "all 4 methods agree", "layer 2": "too close to tell, as a value is within 0.04 eV of zero", "layer 3": "all 4 methods agree"}, "first_layer's_change_of_the_surface_energy_J_per_m2": {"r²SCAN+rVV10": 5.02, "PBEsol": 4.56, "rev-vdW-DF2": 4.6, "RPBE": 4.86}, "first_layer's_binding_against_free_atoms_eV": {"r²SCAN+rVV10": 6.1, "PBEsol": 7.12, "rev-vdW-DF2": 6.63, "RPBE": 5.33}, "first_layer_buried_under_the_substrate's_top_layer_over_lying_on_it_eV": {"r²SCAN+rVV10": -0.5, "PBEsol": -0.52, "rev-vdW-DF2": -0.52, "RPBE": -0.58}, "free_atom's_unpaired_electrons": {"r²SCAN+rVV10": 6.0, "PBEsol": 6.0, "rev-vdW-DF2": 6.0, "RPBE": 6.0}, "bulk_metal_cohesive_energy_eV": {"r²SCAN+rVV10": 8.35, "PBEsol": 9.14, "rev-vdW-DF2": 8.73, "RPBE": 7.65}, "in_r²SCAN+rVV10": {"surface_cell_ang": [[2.883, 0.0], [1.441, 2.497]], "bulk_metal": "bcc, with a = 3.162 Å", "principal_strains_of_the_layers_percent": {"against its own bcc (110)": [11.7, -8.8], "against fcc (111) at the same volume per atom": [2.4, 2.4]}, "clean_slab": {"work_function_eV": 4.48}, "with 1 layer": {"neighbours_beneath_from_the_first_layer_up": ["3 Ag at 2.87 Å, and straight above Ag at a depth of 7.06 Å"], "top_layer's_other_places_over_this_one_eV": {"3 Ag at 2.88 Å, and straight above Ag at a depth of 4.71 Å": 0.01}, "bader_charges_from_the_first_layer_up_e": [0.14], "Hirshfeld_moments_from_the_first_layer_up_muB": [0.0], "top_layer's_d_band_centre_within_-10_to_8_eV_of_the_Fermi_level_eV": 0.16, "work_function_eV": 5.85, "atoms_ang": ["Ag 1.441 0.832 2.000", "Ag 2.883 1.664 4.354", "Ag 0.000 0.000 6.707", "Ag 1.441 0.832 9.068", "Ag 2.882 1.664 11.425", "Ag 0.000 0.000 13.785", "Ag 1.441 0.832 16.144", "Ag 2.882 1.664 18.503", "W 4.324 2.496 20.843"]}, "with 2 layers": {"neighbours_beneath_from_the_first_layer_up": ["1 Ag at 2.91 Å and 2 Ag at 2.95 Å, and straight above Ag at a depth of 7.13 Å", "2 W at 2.50 Å"], "top_layer's_other_places_over_this_one_eV": {"1 W at 2.49 Å": 0.18}, "bader_charges_from_the_first_layer_up_e": [0.15, -0.02], "Hirshfeld_moments_from_the_first_layer_up_muB": [0.0, 0.0], "top_layer's_d_band_centre_within_-10_to_8_eV_of_the_Fermi_level_eV": 0.15, "work_function_eV": 4.56, "atoms_ang": ["Ag 1.441 0.832 2.000", "Ag 2.883 1.664 4.354", "Ag 0.005 -0.003 6.706", "Ag 1.451 0.826 9.067", "Ag 2.895 1.656 11.423", "Ag 0.013 -0.010 13.785", "Ag 1.455 0.822 16.144", "Ag 2.890 1.658 18.496", "W 4.363 2.471 20.914", "W 7.963 3.721 22.960"]}, "with 3 layers": {"neighbours_beneath_from_the_first_layer_up": ["1 Ag at 2.90 Å and 2 Ag at 2.91 Å, and straight above Ag at a depth of 7.10 Å", "2 W at 2.64 Å", "2 W at 2.58 Å, and straight above W at a depth of 4.36 Å"], "bader_charges_from_the_first_layer_up_e": [0.12, 0.06, -0.04], "Hirshfeld_moments_from_the_first_layer_up_muB": [0.0, 0.0, 0.0], "top_layer's_d_band_centre_within_-10_to_8_eV_of_the_Fermi_level_eV": 0.09, "work_function_eV": 4.79, "atoms_ang": ["Ag 1.441 0.832 2.000", "Ag 2.883 1.664 4.354", "Ag 0.001 0.003 6.707", "Ag 1.443 0.837 9.068", "Ag 2.885 1.673 11.425", "Ag 0.001 0.013 13.788", "Ag 1.443 0.849 16.150", "Ag 2.882 1.686 18.504", "W 4.318 2.523 20.888", "W 7.894 3.787 23.100", "W 8.585 5.053 25.244"]}, "with the buried layer": {"top_atoms_ang": ["Ag 0.000 0.004 13.793", "Ag 1.441 0.836 16.151", "W 2.883 1.668 18.502", "Ag 5.766 3.333 20.844"]}}, "run_times": ["r²SCAN+rVV10 relaxation of a bulk metal in the DFT code, 2 runs (1 atoms): 8 to 9 s each on 8 vCPUs (AMD EPYC).", "r²SCAN+rVV10 relaxation of a clean slab (8 atoms): 63 s on 16 vCPUs (AMD EPYC).", "r²SCAN+rVV10 relaxation of whole layers, with the search for lower states, in the DFT code, 8 runs (9 to 11 atoms): 130 to 408 s each on 8 vCPUs (AMD EPYC).", "r²SCAN+rVV10 relaxation of whole layers from a shifted start, with no symmetry, in the DFT code, 4 runs (9 to 11 atoms): 46 to 143 s each on 8 vCPUs (AMD EPYC).", "PBEsol relaxation of a bulk metal in the DFT code, 2 runs (1 atoms): 8 s each on 8 vCPUs (AMD EPYC).", "PBEsol relaxation of a clean slab (8 atoms): 5 s on 16 vCPUs (AMD EPYC).", "PBEsol relaxation of whole layers, with the search for lower states, in the DFT code, 4 runs (9 to 11 atoms): 77 to 157 s each on 8 vCPUs (AMD EPYC).", "PBEsol relaxation of whole layers from a shifted start, with no symmetry, in the DFT code, 4 runs (9 to 11 atoms): 38 to 127 s each on 8 vCPUs (AMD EPYC).", "rev-vdW-DF2 relaxation of a bulk metal in the DFT code, 2 runs (1 atoms): 6 to 12 s each on 8 vCPUs (AMD EPYC).", "rev-vdW-DF2 relaxation of a clean slab (8 atoms): 5 s on 16 vCPUs (AMD EPYC).", "rev-vdW-DF2 relaxation of whole layers, with the search for lower states, in the DFT code, 4 runs (9 to 11 atoms): 100 to 148 s each on 8 vCPUs (AMD EPYC).", "rev-vdW-DF2 relaxation of whole layers from a shifted start, with no symmetry, in the DFT code, 4 runs (9 to 11 atoms): 34 to 117 s each on 8 vCPUs (AMD EPYC).", "RPBE relaxation of a bulk metal in the DFT code, 2 runs (1 atoms): 7 to 8 s each on 8 vCPUs (AMD EPYC).", "RPBE relaxation of a clean slab (8 atoms): 5 s on 16 vCPUs (AMD EPYC).", "RPBE relaxation of whole layers, with the search for lower states, in the DFT code, 4 runs (9 to 11 atoms): 85 to 154 s each on 8 vCPUs (AMD EPYC).", "RPBE relaxation of whole layers from a shifted start, with no symmetry, in the DFT code, 4 runs (9 to 11 atoms): 28 to 85 s each on 8 vCPUs (AMD EPYC).", "r²SCAN+rVV10 single point of a clean slab, with the search for lower states, in the DFT code (8 atoms): 64 s on 16 vCPUs (AMD EPYC).", "r²SCAN+rVV10 states of a free atom in the DFT code (1 atoms): 31 s on 8 vCPUs (AMD EPYC).", "PBEsol single point of a clean slab, with the search for lower states, in the DFT code (8 atoms): 34 s on 16 vCPUs (AMD EPYC).", "PBEsol states of a free atom in the DFT code (1 atoms): 13 s on 8 vCPUs (AMD EPYC).", "rev-vdW-DF2 single point of a clean slab, with the search for lower states, in the DFT code (8 atoms): 40 s on 16 vCPUs (AMD EPYC).", "rev-vdW-DF2 states of a free atom in the DFT code (1 atoms): 30 s on 8 vCPUs (AMD EPYC).", "RPBE single point of a clean slab, with the search for lower states, in the DFT code (8 atoms): 42 s on 16 vCPUs (AMD EPYC).", "RPBE states of a free atom in the DFT code (1 atoms): 13 s on 8 vCPUs (AMD EPYC)."]}